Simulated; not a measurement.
{"formula": "Ba2CrN3", "space_group": "Cmcm", "property": "plasma frequency and Fermi velocity", "method": {"name": "r²SCAN", "program": "The DFT code and BoltzTraP2 26.3.1", "known_error": "In our tests on 28 metals, its plasma frequencies missed the measured ones by 13% in the median and were mostly too high, most of all in the magnets Fe and FeSn, at 1.7 and 2.6 times the measured."}, "notes": ["BoltzTraP2 interpolated the bands from 179 irreducible k-points. The sums over the Fermi surface are at 300 K, without spin–orbit coupling. The plasma frequency is Drude's, unscreened. All electrons are taken to have one mean free path λ, which isn't calculated. Correlations that make electrons heavier are left out.", "These are the figures of the magnetic order that is given, and can change much with that order."], "caution": "The crystal's structure or ground state is in some doubt; see the notes after the results.", "values": {"plasma_frequency_eV": 1.45, "rms_fermi_velocity_1e5_m_per_s": 2.17, "resistivity_times_mean_free_path_1e-16_ohm_m2": 56.9, "lowest_plasma_frequency_eV": 1.09, "highest_plasma_frequency_eV": 1.75, "resistivity_times_mean_free_path_along_best_axis_1e-16_ohm_m2": 46.9, "resistivity_times_mean_free_path_along_worst_axis_1e-16_ohm_m2": 91.9}, "structure": {"cell": {"a": 12.16, "b": 6.368, "c": 5.757}, "sites": [["Ba", "8g", 0.1463, 0.261, 0.25], ["Cr", "4c", 0, 0.822, 0.25], ["N", "4a", 0, 0, 0], ["N", "8g", 0.1237, 0.6878, 0.25]], "relaxed_in": "r²SCAN", "starting_structure": "a guess, made by putting other elements into another crystal's structure, and relaxing or resizing it with learned potentials"}, "ground_state": {"method": "r²SCAN", "program": "dft", "energy_above_hull_meV_per_atom": 97, "magnetic_order": "antiferromagnetic"}, "notes_on_the_results": {"notes": ["The plasma frequency is 1.75 eV along c, 1.43 along b and 1.09 along a, with a root mean square of 1.45. On their own k-mesh, these sums have 0.32 states per eV and atom at the Fermi level.", "The resistivity times λ is 46.9 × 10⁻¹⁶ Ω m² along b, 48.8 along c and 91.9 along a, with a harmonic mean of 56.9.", "The remaining notes are on the crystal's structure and ground state.", "The crystal lies 97 meV per atom above another structure of this formula, one built by analogy with a form of Sr₂CrN₃, in space group P-1.", "DFT often gives a metal weak moments that the real one lacks, so this one's may not be real.", "Without a U, r²SCAN may turn an insulating nitride with moments into a metal: in our tests HSE06 opened a gap of over 0.3 eV in 12 of 40 such metals."]}, "run_times": {"this_property": ["r²SCAN single point with band energies, 3 runs (12 atoms, 420 k-points, spin-polarised): from 56 s (bands at 68 k-points) to 2.1 min (bands at 320 k-points) on 16 vCPUs (Intel Xeon), summing to 4.2 min.", "BoltzTraP2, band interpolation and Boltzmann transport, 2 runs (12 atoms, 6 bands): 3 s (68 irreducible k-points) and 4 s (179 irreducible k-points) on 4 vCPUs (AMD EPYC).", "Together these used 67 vCPU-minutes."]}}